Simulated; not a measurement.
{"property": "ideal shear strength", "host": "SnO", "host_structure": "litharge", "load": "shear on (0 1 0) along [1 0 0]", "series": ["Ideal strengths of litharge SnO", "The ideal strength of litharge crystals in shear on (0 1 0) along [1 0 0]"], "definition": "The crystal's (0 1 0) planes, whose normal is z, are sheared evenly towards [1 0 0], which is x, with its atoms and the other five stresses relaxed. The ideal strength is the first peak of the true stress against the engineering strain, along a path that keeps the cell's periodicity and the symmetry that the load leaves. It is an upper bound for a crystal with no defects, and real ones usually fail far below it.", "method": "r²SCAN+rVV10, rev-vdW-DF2 and optB88-vdW each relaxed the crystal and followed its own path, in VASP 6.6.1 (a patched build), in a cell of 4 atoms with 1,728 k-points and Gaussian smearing of 0.1 eV. All values are from plane waves to 600 eV and the PAW datasets Sn_d_GW and O_GW_new. Stresses were corrected for the basis's Pulay stress. An optimiser of ours relaxed whatever the load's symmetry leaves free, until what was left should change the stress by about 1% or 0.02 GPa, though a point, even the peak, can be some 6% high where the crystal is about to give way. The highest point was then nudged, within that symmetry, and relaxed again more tightly. A fall of under 2% or 0.03 GPa isn't counted as a peak. The peak is the highest calculated point, so its strain can be off by half a step, and its stress can be about 2% low. HSE06 is a single point at r²SCAN+rVV10's peak, on 108 k-points. Its stress is the slope of its energy along that path, with r²SCAN+rVV10's change to the finer mesh added, so it only estimates its own peak. It has no dispersion. The runs had no spin, and at the highest stress a start from parallel moments found no lower state. r²SCAN+rVV10's path was tested near its highest stress, and further back if it was unstable there. The test took the phonons by finite displacements (Phonopy), at the 8 wavevectors of a supercell of 32 atoms with 36 k-points, and long waves in every direction from the elastic constants under that stress. It misses instabilities at other wavevectors, and any that has healed by that strain. Wavevectors are in the conventional cell's reciprocal vectors. A long wave's stiffness isn't given where a phonon at Γ is imaginary. Gaps are those on the k-mesh. There is no spin–orbit coupling, zero-point motion or temperature.", "known_errors": "On the cases calculated so far, the main method missed its check against published measurements, most of them taken from abstracts or at second hand: a crystal's lowest limit in shear differed from the stress at an indenter's first pop-in by 38% (1.9 GPa) at the median of 22 crystals, and was the higher in 12, and the order was right in 83% of the pairs whose measurements differ by over 30%. In a sample of cases, a finer k-mesh with less smearing moved most peaks by under 1%, but several metals' by up to 7%. Where a curve pauses, the mesh can also decide whether that pause counts as the first peak, and so change the value severalfold. Single points in a second code, our DFT code, on the same structures gave most peak stresses within 2%, and all over 1 GPa within 6%. Where PBEsol's peak was estimated in the same way as HSE06's, as a test, it missed that functional's own by 1% at the median, but by over 10% in a few cases. ", "peak_stress_GPa": {"r2SCAN+rVV10": 12.2, "rev-vdW-DF2": 10.6, "optB88-vdW": 10.5, "HSE06": 12.6}, "agreement": "The methods span 2.1 GPa, or 18% of their mean size.", "strain_at_the_peak_percent": {"r2SCAN+rVV10": 31.5, "rev-vdW-DF2": 31.5, "optB88-vdW": 31.5}, "how_the_path_ends": {"r2SCAN+rVV10, rev-vdW-DF2 and optB88-vdW": "The stress passes through a smooth peak."}, "earlier_instability": "In r²SCAN+rVV10 the path becomes unstable at very roughly 17.9% strain and 10.7 GPa, which is 88% of its highest stress, by a long elastic wave that runs along about (-0.4, 0, 0.9) in x, y and z and moves the atoms along (0, -1, 0), or else by a phonon at Γ, which is imaginary in the same test. The tests place it only between 10.6 and 11.3 GPa. Beyond that the crystal would leave this path. It may fail there, or turn into a less symmetric form that carries more, which wasn't followed.", "peak_stress_over_modulus_under_this_load_r2SCAN+rVV10": 0.131, "unstrained_crystal": {"space_group": "P4/nmm (129)", "conventional_cell_to_which_the_indices_refer": {"r2SCAN+rVV10": {"a_ang": 3.799, "c_ang": 4.776}, "rev-vdW-DF2": {"a_ang": 3.844, "c_ang": 4.871}, "optB88-vdW": {"a_ang": 3.857, "c_ang": 4.931}}, "modulus_under_this_load_from_the_elastic_constants_r2SCAN+rVV10_GPa": 93, "the_same_from_a_parabola_through_the_path's_first_three_points_r2SCAN+rVV10_GPa": 93, "structure_r2SCAN+rVV10": {"cell_ang": [[3.799, 0.0, 0.0], [0.0, 0.0, 3.799], [0.0, -4.776, 0.0]], "atoms_ang": ["Sn 0.000 -1.148 1.900", "Sn 1.900 -3.628 0.000", "O 0.000 0.000 0.000", "O 1.900 0.000 1.900"]}}, "path_r2SCAN+rVV10": {"columns": ["strain_percent", "stress_GPa", "energy_meV_per_atom", "volume_change_percent", "strain_along_z_percent", "the_O–O_bond_that_stretches_most_ang", "space_between_layers_ang", "gap_eV"], "rows": ["0.0 | 0.0 | 0.0 | 0.0 | 0.0 | 2.686 | 2.48 | 0.0", "1.4 | 1.3 | 1.0 | 0.0 | 0.0 | 2.705 | 2.481 | 0.0", "3.5 | 3.21 | 6.1 | 0.1 | 0.8 | 2.734 | 2.485 | 0.0", "7.0 | 6.07 | 24.3 | 0.6 | 3.7 | 2.786 | 2.513 | 0.0", "10.5 | 8.17 | 52.5 | 1.6 | 7.1 | 2.842 | 2.582 | 0.1", "14.0 | 9.61 | 87.3 | 2.5 | 9.9 | 2.902 | 2.661 | 0.23", "17.5 | 10.6 | 126.5 | 3.3 | 12.1 | 2.963 | 2.739 | 0.33", "21.0 | 11.3 | 168.4 | 3.8 | 13.8 | 3.024 | 2.8 | 0.42", "24.5 | 11.8 | 212.4 | 4.2 | 15.3 | 3.085 | 2.853 | 0.48", "28.0 | 12.1 | 257.1 | 4.4 | 16.6 | 3.146 | 2.889 | 0.21", "31.5 | 12.2 | 301.9 | 4.5 | 17.8 | 3.207 | 2.918 | 0.0", "35.0 | 12.1 | 346.2 | 4.5 | 18.9 | 3.267 | 2.937 | 0.0", "38.5 | 11.8 | 389.7 | 4.5 | 20.0 | 3.329 | 2.955 | 0.0"]}, "tests_of_stability_r2SCAN+rVV10": {"columns": ["strain_percent", "lowest_phonon", "stiffness_of_the_softest_long_wave_GPa"], "rows": ["14.0 | 1.31 THz at q = (0.25, -0.25, 0.5) | 6.1", "17.5 | 1.16 THz at q = (0.25, -0.25, 0.5) | 6.9", "21.0 | 0.95i THz at Γ | –", "24.5 | 3.02i THz at Γ | –"]}, "path_rev-vdW-DF2_strain_percent_and_stress_GPa": "0.0 0.0; 1.4 1.12; 3.5 2.76; 7.0 5.16; 10.5 6.92; 14.0 8.18; 17.5 9.14; 21.0 9.79; 24.5 10.2; 28.0 10.5; 31.5 10.6; 35.0 10.5; 38.5 10.3", "path_optB88-vdW_strain_percent_and_stress_GPa": "0.0 0.0; 1.4 1.09; 3.5 2.68; 7.0 4.99; 10.5 6.71; 14.0 8.0; 17.5 8.95; 21.0 9.64; 24.5 10.1; 28.0 10.4; 31.5 10.5; 35.0 10.4; 38.5 10.2", "at_the_highest_stress_r2SCAN+rVV10": {"space_group": "P2/c (13)", "stresses_xx_yy_zz_yz_xz_xy_GPa_tension_positive": [0.01, 0.0, 0.01, 0.0, 12.2, 0.0], "bonds_in_the_cell_with_their_lengths_unstrained_and_here_ang": ["2 O–O: 2.69 to 3.21", "4 Sn–O: 2.22 to 2.43", "4 Sn–O: 2.22 to 2.16", "2 O–O: 2.69 to 2.56"], "structure": {"cell_ang": [[3.141, 0.0, 0.0], [1.197, 0.0, 4.476], [0.0, -5.123, 0.0]], "atoms_ang": ["Sn 0.598 -1.103 2.238", "Sn 1.571 -4.021 0.000", "O 0.000 -0.379 0.000", "O 2.169 0.379 2.238"]}}, "gaps_there_on_HSE06's_mesh_eV": {"HSE06": 0.42, "r2SCAN+rVV10": 0.11}, "run_times": ["r²SCAN+rVV10 relaxation of the crystal, in VASP (4 atoms): 630 s on 16 vCPUs (AMD EPYC).", "r²SCAN+rVV10 relaxations along the path, in VASP, 4 runs (4 atoms): 778 to 1,520 s each on 16 vCPUs (Intel Xeon).", "r²SCAN+rVV10 single point at the peak, and a trial of moments, in VASP (4 atoms): 582 s on 16 vCPUs (Intel Xeon).", "HSE06 single point at the peak, in VASP (4 atoms): 1,273 s on 32 vCPUs (AMD EPYC).", "r²SCAN+rVV10 single point at the peak, in VASP (4 atoms): 64 s on 16 vCPUs (AMD EPYC).", "r²SCAN+rVV10 phonons and stiffness of the unstrained crystal, in VASP (32 atoms): 4,164 s on 32 vCPUs (AMD EPYC).", "r²SCAN+rVV10 phonons and stiffness of the strained crystal, in VASP, 4 runs (32 atoms): 7,044 to 9,022 s each on 32 vCPUs (AMD EPYC).", "rev-vdW-DF2 relaxation of the crystal, in VASP (4 atoms): 248 s on 16 vCPUs (AMD EPYC).", "rev-vdW-DF2 relaxations along the path, in VASP, 2 runs (4 atoms): 823 to 1,305 s each on 16 vCPUs (AMD EPYC).", "optB88-vdW relaxation of the crystal, in VASP (4 atoms): 227 s on 16 vCPUs (AMD EPYC).", "optB88-vdW relaxations along the path, in VASP, 3 runs (4 atoms): 1,007 to 1,333 s each on 16 vCPUs (AMD EPYC)."]}